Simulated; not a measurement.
{"formula": "Ba3P2O", "space_group": "Pbam", "property": "orbital make-up of the electronic states", "method": {"name": "r²SCAN+rVV10, with Löwdin's projections of the states", "program": "our DFT code", "known_error": "In our tests on 61 crystals, our DFT code and VASP agreed within 0.05 eV on a centre and 1 point on a share nine times in ten, but another choice of orbitals often changes a share by 10 to 60% of itself, and typically moves a centre by 0.1 eV, or by 0.3 for an early metal's d and 0.7 for a metal's p."}, "notes": ["Our DFT code projects the states on free atoms' orbitals, made orthogonal by Löwdin's method, and our own script averages over energy, so counts and shares are approximate.", "A shell's centre is the mean energy of the middle 80% of its filled states, over all its element's atoms, and its marks are the means around their 10% and 90% points. Its count includes its share of the bonds, so a formally empty shell has one too.", "What a shell has below the lowest energy that is counted, as in the 2s bands of N, O and F, is left out, so its count can be short.", "Energies are from the valence-band top, and states are counted down to −12 eV, or −17 for Ba 5p. A shell may have gaps between its marks, so its centre is a mean and needn't be a level. Weight in a distant band can pull a mark far out, and the centre too.", "The shares of the highest filled and the lowest empty state are means over any states that are degenerate with them. Those within 0.3 eV can differ, since a flatter band nearby can outweigh that state.", "The rest of the states lies in shells that aren't named, such as most elements' outer s, or in no orbital, as between the atoms. Most metals' empty p shells aren't projected on, so their neighbours' counts and shares take in part of that weight.", "The empty d shell of Ba is projected on for the shares, and not for the counts.", "The d shell of Ba is wide enough to take in part of the neighbours' states, so its weight in the filled states can be too high.", "These states are calculated without spin–orbit coupling, which would split Ba 5p."], "caution": "The crystal's structure or ground state is in some doubt; see the notes after the results.", "structure": {"cell": {"a": 11.266, "b": 11.322, "c": 5}, "sites": [["Ba", "4g", 0.016, 0.1792, 0], ["Ba", "4g", 0.179, 0.505, 0], ["Ba", "4h", 0.2308, 0.756, 0.5], ["P", "4h", 0.0157, 0.4023, 0.5], ["P", "4h", 0.0985, 1.0133, 0.5], ["O", "4g", 0.2461, 0.2287, 0]], "relaxed_in": "r²SCAN+rVV10", "starting_structure": "a guess, made by putting other elements into another crystal's structure, and relaxing or resizing it with learned potentials"}, "values": {"filled_shells": {"Ba 5p": {"electrons_per_atom": 5.9, "centre_eV": -13.35, "lower_mark_eV": -14.0, "upper_mark_eV": -12.3}, "P 3p": {"electrons_per_atom": 4.4, "centre_eV": -2.27, "lower_mark_eV": -4.3, "upper_mark_eV": -0.6}, "O 2p": {"electrons_per_atom": 5.3, "centre_eV": -2.85, "lower_mark_eV": -3.4, "upper_mark_eV": -2.0}}, "shares_within_0.3_eV_of_the_valence_band_top_percent": {"P 3p": 73, "Ba 5d": 20, "O 2p": 1, "the rest": 7}, "shares_within_0.3_eV_of_the_conduction_band_bottom_percent": {"Ba 5d": 75, "P 3p": 13, "O 2p": 1, "the rest": 11}, "shares_of_the_highest_filled_state_percent": {"P 3p": 68, "Ba 5d": 24, "O 2p": 1, "the rest": 7}, "shares_of_the_lowest_empty_state_percent": {"Ba 5d": 67, "P 3p": 19, "the rest": 13}}, "ground_state": {"method": "r²SCAN+rVV10", "program": "our DFT code", "energy_above_hull_meV_per_atom": 0, "magnetic_order": "none"}, "notes_on_the_results": {"notes": ["The highest energy at which Ba 5p holds most of the states is −11.91 eV, and the next band begins 0.25 eV above that.", "The remaining notes are on the crystal's structure and ground state.", "At its size, the gap in r²SCAN+rVV10 is typically 20 to 40% too narrow, by our tests, and can be under half the real one."]}, "run_times": {"this_property": ["Our DFT code, r²SCAN+rVV10 single point with density of states, 2 runs (24 atoms, 54 k-points, 275-point k-mesh for the density of states): 49 to 58 s each on 16 vCPUs (AMD EPYC).", "Of these, the runs added for the analysis of the shells (methods run: r²SCAN+rVV10) used 15 vCPU-minutes.", "Of these, the runs added for the analysis of the band edges (methods run: r²SCAN+rVV10) used 13 vCPU-minutes.", "A calculation may also rest on runs that weren't added for it."]}}